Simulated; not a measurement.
{"formula": "FrTiSe2", "space_group": "C2/c", "property": "Bader charges", "method": {"name": "r²SCAN+rVV10, with Bader's analysis of the density", "program": "our DFT code", "known_error": "In our tests on over 100 crystals, our DFT code's and VASP's mean charges of an element differed by 0.01 e in the median, and by about 0.3 e at most, in perchlorates, where our DFT code's match a calculation with all the electrons."}, "notes": ["A Bader charge is not an oxidation state: in a salt it's usually smaller, and in an alloy it also counts how the atoms share the space.", "Our own script averages the atoms' charges, and gives any maximum of the density on a bond between two like atoms of a non-metal or metalloid to those atoms.", "The values leave out spin–orbit coupling.", "The remaining notes are on the crystal's structure and ground state.", "Nearly all the compounds of Fr from which the hull is built are copies of like elements' compounds, so a missing competing phase is likelier than usual.", "Without a U, the gap in r²SCAN+rVV10 of a compound with moments on an open d shell can be several times too narrow.", "r²SCAN+rVV10 can choose the wrong magnetic order, or give one to a crystal that really has none."], "caution": "The crystal's structure or ground state is in some doubt; see the notes after the results.", "values": {"mean_charges_e": {"Fr": 0.82, "Ti": 1.51, "Se": -1.17}, "mean_basin_volumes_Å3": {"Fr": 44.7, "Ti": 12.2, "Se": 42.6}}, "structure": {"cell": {"a": 7.786, "b": 12.942, "c": 6.129, "beta": 112.69}, "sites": [["Fr", "4e", 0, 0.1489, 0.25], ["Ti", "4e", 0, 0.5028, 0.25], ["Se", "8f", 0.1916, 0.3965, 0.0994]], "relaxed_in": "r²SCAN+rVV10", "starting_structure": "a guess, made by putting other elements into another crystal's structure, with its cell estimated from like compounds, by learned potentials and a fit to DFT's volumes"}, "ground_state": {"method": "r²SCAN+rVV10", "program": "our DFT code", "energy_above_hull_meV_per_atom": 0, "magnetic_order": "antiferromagnetic", "kind_of_order_is_decided_in_this_method": false}, "notes_on_the_results": {"notes": ["The remaining notes are on the crystal's structure and ground state.", "The magnetic order is undecided, since the lowest states are too close to rank with confidence."]}, "run_times": {"this_property": ["Our DFT code, r²SCAN+rVV10 single point with Bader charges (16 atoms, 80 k-points, spin-polarised): 93 s on 16 vCPUs (Intel Xeon)."]}}